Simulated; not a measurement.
{"formula": "Gd(NH3)Br3", "space_group": "P-1", "property": "magnetic ground state among collinear orders", "method": {"name": "r²SCAN+rVV10", "program": "dft", "known_error": "On compounds whose moments are Gd's in our tests, it told rightly whether a magnet has a net moment or is an antiferromagnet in 74 of 88, and gave a net moment to 14 of the 68 antiferromagnets. Its competing phases and elements may have used any of our builds. Put on one zero, their energies agreed within 0.13 meV per atom in nine of ten, but about one magnetic run in fifty ended in another state."}, "notes": ["The moments are spins alone, and a site's is that within a sphere whose radius is about 0.4 of its atom's shortest bond.", "A label such as Gd1 counts that element's sites, in the structure's order.", "The gap in r²SCAN+rVV10 is typically 20 to 30% too narrow, by our tests."], "caution": "Some of these results are doubtful; see the notes after them.", "structure": {"cell": {"a": 7.589, "b": 9.864, "c": 9.822, "alpha": 72.7, "beta": 79.04, "gamma": 76.86}, "sites": [["Gd", "2i", 0.0761, 0.2015, 0.4448], ["Gd", "2i", 0.4043, 0.3039, 0.0465], ["N", "2i", 0.2928, 0.2855, 0.5421], ["N", "2i", 0.2885, 0.8005, 0.048], ["H", "2i", 0.1861, 0.7748, 0.0121], ["H", "2i", 0.2817, 0.3954, 0.5095], ["H", "2i", 0.2766, 0.2584, 0.6522], ["H", "2i", 0.2645, 0.7669, 0.158], ["H", "2i", 0.2658, 0.9109, 0.0219], ["H", "2i", 0.4257, 0.245, 0.5118], ["Br", "2i", 0.0866, 0.439, 0.1996], ["Br", "2i", 0.0985, 0.9521, 0.6812], ["Br", "2i", 0.2395, 0.6654, 0.4279], ["Br", "2i", 0.2176, 0.1796, 0.9188], ["Br", "2i", 0.408, 0.0688, 0.2966], ["Br", "2i", 0.4053, 0.5586, 0.8191]], "relaxed_in": "r²SCAN+rVV10", "starting_structure": "a guess, made by putting other elements into another crystal's structure, and relaxing or resizing it with learned potentials"}, "values": {"magnetic_order": "antiferromagnetic", "kind_of_order_is_decided_in_this_method": false, "net_moment_μB_per_formula_unit": 0.0, "site_moments_μB": {"Gd1": [6.91, -6.91], "Gd2": [6.91, -6.91]}, "list_of_orders": [{"order": "spins opposed in all of the Gd1–Gd1 pairs at 4.17 Å, all of the Gd1–Gd2 pairs at 4.20 Å, all of the Gd1–Gd1 pairs at 6.12 Å and none of the Gd2–Gd2 pairs at 6.53 Å", "energy_meV_per_magnetic_atom": -1.0}, {"order": "spins opposed in all of the Gd1–Gd1 pairs at 4.17 Å, all of the Gd1–Gd2 pairs at 4.20 Å, none of the Gd1–Gd1 pairs at 6.12 Å and all of the Gd2–Gd2 pairs at 6.53 Å", "energy_meV_per_magnetic_atom": -1.0}, {"order": "the ground state's order (spins opposed in all of the Gd1–Gd1 pairs at 4.17 Å, all of the Gd1–Gd2 pairs at 4.20 Å, all of the Gd1–Gd1 pairs at 6.12 Å and all of the Gd2–Gd2 pairs at 6.53 Å)", "energy_meV_per_magnetic_atom": -1.0}, {"order": "parallel spins", "energy_meV_per_magnetic_atom": 0}]}, "ground_state": {"method": "r²SCAN+rVV10", "program": "dft", "energy_above_hull_meV_per_atom": 11}, "notes_on_the_results": {"notes": ["By their coarse meshes of k-points, the list's energies can be several meV off.", "The magnetic order is undecided, since the lowest states are too close to rank with confidence. One of them has a net moment of 3.5 μB per formula unit, and the values are for another. Spins are opposed in all of the Gd1–Gd1 pairs at 4.17 Å and in all of the Gd1–Gd2 pairs at 4.20 Å. The spins form alternating (0 1 −1) layers, 2.9 Å apart.", "This is the lowest state found from 39 collinear starts. The list's distances and energies, per Gd, are from rougher runs with fewer k-points, on the structure relaxed from parallel spins. With the full k-points, and relaxed only where that promised a gain, this state lies 1.0 meV per Gd below parallel spins. Relaxing this order promised next to no gain, so its structure is the one to which the parallel start relaxed. In the rougher runs, an opposed order at −1.0 meV per Gd has a gap in r²SCAN+rVV10 that is 0.08 eV wider than parallel spins'. The list leaves out further states, from −1.0 up."]}}